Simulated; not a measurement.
{"formula": "P15H", "space_group": "P-1", "property": "effective masses", "method": {"name": "r²SCAN+rVV10 without spin–orbit coupling or phonons, as the bare bands' conductivity masses, averaged over each edge's carriers at 300 K", "program": "The DFT code and BoltzTraP2 26.3.1", "known_error": "In our tests against HSE06 with spin–orbit coupling, r²SCAN's mean masses were 8% off for the electrons of 12 semiconductors and 13% off for the holes of nine, which were mostly too light."}, "notes": ["A carrier's mass is the harmonic mean over directions.", "The distance to the next band is the least at one k-point, among the states within 0.1 eV of the edge.", "Coordinates of k are in the reciprocal axes of the conventional cell.", "The remaining notes are on the crystal's structure and ground state.", "The gap in r²SCAN+rVV10 is typically 20 to 30% too narrow, by our tests."], "structure": {"cell": {"a": 7.032, "b": 9.065, "c": 11.281, "alpha": 100.23, "beta": 99.96, "gamma": 106.58}, "sites": [["P", "2i", 0.0099, 0.3248, 0.4031], ["P", "2i", 0.0487, 0.5043, 0.8508], ["P", "2i", 0.0343, 0.9303, 0.656], ["P", "2i", 0.0893, 0.7235, 0.2877], ["P", "2i", 0.1145, 0.9567, 0.8579], ["P", "2i", 0.2277, 0.6344, 0.7396], ["P", "2i", 0.2261, 0.4153, 0.1516], ["P", "2i", 0.2559, 0.7996, 0.1489], ["P", "2i", 0.2995, 0.4279, 0.3548], ["P", "2i", 0.325, 0.0085, 0.5987], ["P", "2i", 0.3287, 0.6769, 0.4296], ["P", "2i", 0.3773, 0.868, 0.8706], ["P", "2i", 0.396, 0.2666, 0.644], ["P", "2i", 0.4598, 0.65, 0.1531], ["P", "2i", 0.4456, 0.0375, 0.2592], ["H", "2i", 0.2275, 0.1222, 0.8924]], "relaxed_in": "r²SCAN+rVV10", "starting_structure": "a guess, made by putting other elements into another crystal's structure, and relaxing or resizing it with learned potentials"}, "values": {"electron_mass_mₑ": 0.8, "electron_masses_by_direction_mₑ": {"at 18° from [101]": 0.61, "at 10° from [10−1]": 0.75, "at 6° from the normal to the ac plane": 1.3}, "electron_density_of_states_mass_mₑ": 0.89, "effective_density_of_conduction_states_at_300_K_per_cm3": 2.1e+19, "conduction_bottom_at": "zone-boundary point k = (0.5, −0.5, 0)", "distance_to_the_next_conduction_band_eV": 0.11, "hole_mass_mₑ": 0.81, "hole_masses_by_direction_mₑ": {"at 16° from [1−10]": 0.37, "at 9° from the normal to the ab plane": 1.7, "at 9° from [110]": 2.6}, "hole_density_of_states_mass_mₑ": 1.7, "effective_density_of_valence_states_at_300_K_per_cm3": 5.5e+19, "valence_top_at": "near k = (0.08, 0.19, −0.07)", "distance_to_the_next_valence_band_eV": 0.17}, "ground_state": {"method": "r²SCAN+rVV10", "program": "dft", "energy_above_hull_meV_per_atom": 0, "magnetic_order": "none"}, "run_times": {"this_property": ["r²SCAN+rVV10 single point with band energies, 6 runs (32 atoms, 18 k-points): from 8 s (bands at 1 k-point) to 2.1 min (bands at 320 k-points) on 16 vCPUs (Intel Xeon), summing to 6.0 min.", "BoltzTraP2, band interpolation and Boltzmann transport (32 atoms, 9 bands, 555 irreducible k-points): 5 s on 4 vCPUs (AMD EPYC).", "Together these used 96 vCPU-minutes."]}}